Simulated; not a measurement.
{"formula": "LaY15O24", "space_group": "C2", "property": "orbital make-up of the electronic states", "method": {"name": "r²SCAN, with Löwdin's projections of the states", "program": "our DFT code", "known_error": "In our tests on 61 crystals, our DFT code and VASP agreed within 0.05 eV on a centre and 1 point on a share nine times in ten, but another choice of orbitals often changes a share by 10 to 60% of itself, and typically moves a centre by 0.1 eV, or by 0.3 for an early metal's d and 0.7 for a metal's p."}, "notes": ["Our DFT code projects the states on free atoms' orbitals, made orthogonal by Löwdin's method, and our own script averages over energy, so counts and shares are approximate.", "A shell's centre is the mean energy of the middle 80% of its filled states, over all its element's atoms, and its marks are the means around their 10% and 90% points. Its count includes its share of the bonds, so a formally empty shell has one too.", "What a shell has below the lowest energy that is counted, as in the 2s bands of N, O and F, is left out, so its count can be short.", "Energies are from the valence-band top, and states are counted down to −12 eV. A shell may have gaps between its marks, so its centre is a mean and needn't be a level. Weight in a distant band can pull a mark far out, and the centre too.", "The shares of the highest filled and the lowest empty state are means over any states that are degenerate with them. Those within 0.3 eV can differ, since a flatter band nearby can outweigh that state.", "The d shells of La and Y are wide enough to take in part of the neighbours' states, so their weight in the filled states can be too high.", "The f shell of La is empty in the free atom, so its count is mixed in from other states, and its weight in the filled states depends much on the projection.", "r²SCAN puts the empty f levels of La too low, so their share of the lowest empty states can be too high.", "The remaining notes are on the crystal's structure and ground state.", "The gap in r²SCAN is typically 20 to 30% too narrow, by our tests."], "caution": "Some of these results are doubtful; see the notes after them.", "structure": {"cell": {"a": 15.03, "b": 10.663, "c": 10.654, "beta": 134.82}, "sites": [["La", "2a", 0, 0.0006, 0], ["Y", "2a", 0, 0.5058, 0], ["Y", "2b", 0, 0.4396, 0.5], ["Y", "2b", 0, 0.9404, 0.5], ["Y", "4c", 0.0324, 0.7202, 0.2847], ["Y", "4c", 0.0342, 0.2244, 0.7833], ["Y", "4c", 0.2473, 0.2197, 0.745], ["Y", "4c", 0.2476, 0.4712, 0.5282], ["Y", "4c", 0.2491, 0.4733, 0.033], ["Y", "4c", 0.2486, 0.7244, 0.7482], ["O", "4c", 0.1087, 0.0923, 0.7068], ["O", "4c", 0.1094, 0.3534, 0.0115], ["O", "4c", 0.1092, 0.5925, 0.5117], ["O", "4c", 0.1159, 0.8459, 0.2209], ["O", "4c", 0.117, 0.3217, 0.4773], ["O", "4c", 0.1201, 0.6255, 0.981], ["O", "4c", 0.1195, 0.8224, 0.7605], ["O", "4c", 0.1243, 0.1264, 0.2712], ["O", "4c", 0.1506, 0.5792, 0.2806], ["O", "4c", 0.151, 0.8633, 0.5222], ["O", "4c", 0.1537, 0.3634, 0.7831], ["O", "4c", 0.158, 0.0887, 0.0239]], "relaxed_in": "r²SCAN", "starting_structure": "a guess, made by putting other elements into another crystal's structure, and relaxing or resizing it with learned potentials"}, "values": {"filled_shells": {"La 5d": {"electrons_per_atom": 1.2, "centre_eV": -1.9, "lower_mark_eV": -2.7, "upper_mark_eV": -0.8}, "La 4f": {"electrons_per_atom": 0.2, "centre_eV": -0.94, "lower_mark_eV": -2.2, "upper_mark_eV": -0.2}, "Y 4d": {"electrons_per_atom": 1.2, "centre_eV": -1.9, "lower_mark_eV": -2.7, "upper_mark_eV": -0.8}, "O 2p": {"electrons_per_atom": 4.9, "centre_eV": -1.35, "lower_mark_eV": -2.5, "upper_mark_eV": -0.3}}, "shares_within_0.3_eV_of_the_valence_band_top_percent": {"O 2p": 93, "Y 4d": 3, "the rest": 3}, "shares_within_0.3_eV_of_the_conduction_band_bottom_percent": {"Y 4d": 25, "O 2p": 9, "La 4f": 4, "La 5d": 2, "the rest": 60}, "shares_of_the_highest_filled_state_percent": {"O 2p": 94, "Y 4d": 2, "La 4f": 1, "the rest": 4}, "shares_of_the_lowest_empty_state_percent": {"Y 4d": 21, "O 2p": 6, "La 4f": 3, "La 5d": 2, "the rest": 68}}, "ground_state": {"method": "r²SCAN", "program": "our DFT code", "energy_above_hull_meV_per_atom": 7, "magnetic_order": "none"}, "notes_on_the_results": {"notes": ["The rest of the states lies in shells that aren't named, such as most elements' outer s, or in no orbital, as between the atoms. At the conduction-band bottom it is so large that the named shells are a poor description. Most metals' empty p shells aren't projected on, so their neighbours' counts and shares take in part of that weight."]}, "run_times": {"this_property": ["Our DFT code, r²SCAN single point with density of states (40 atoms, 4×4×4 k-mesh, 8×8×8 k-mesh for the density of states): 5.6 min on 16 vCPUs (AMD EPYC)."]}}